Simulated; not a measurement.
{"series": "Adsorption of the halogens on fluorinated α-Al₂O₃(0001), with 15.3 bridging F per nm²", "what_changes": "the halogen", "about": "These values are gathered from the members' own records, and the series may have further members that aren't given here. A pair of members is compared in the methods that have both. The methods disagree on it if two put it in opposite orders, each by more than any stated margin, and it's otherwise too close to tell if one is within that margin. Signs are counted likewise. A percentage is null where the mean size is within the margin. Agreement between methods doesn't show that they're right.", "quantities": [{"quantity": "adsorption energy, in eV", "methods_and_checks": ["Plane-wave PAW DFT, with one adsorbate in a periodic slab's cell. A learned potential proposed the poses, r²SCAN+rVV10 relaxed the best, and the other functionals took its lowest structure, which they relaxed again on metals and left as it was elsewhere, so another form may be lower in them. Each value is for the lowest structure found in which the adsorbate stays whole, counted from the clean slab and the free adsorbate, and is negative for binding. A member that reacted in every start, or in effect in its lowest structure, is missing. Reactions weren't searched for and no barrier was calculated, so a member with no remark on a lower product may be only metastable too. Members can also differ in their cell, as each one's coverage shows, and unlike surfaces in their slab's thickness and in how fully they're ended."], "members": [{"member": "F2", "note": "0.7 per nm²; no bond to the surface; its class is unchecked against measurements", "r²SCAN+rVV10": -0.12, "rev-vdW-DF2": -0.07, "RPBE-D3": -0.05, "HSE06-D3": -0.06, "ωB97M-V": -0.1}, {"member": "Cl2", "note": "0.7 per nm²; no bond to the surface; its class is unchecked against measurements", "r²SCAN+rVV10": -0.18, "rev-vdW-DF2": -0.16, "RPBE-D3": -0.18, "HSE06-D3": -0.23, "ωB97M-V": -0.19}, {"member": "Br2", "note": "0.7 per nm²; no bond to the surface; its class is unchecked against measurements", "r²SCAN+rVV10": -0.21, "rev-vdW-DF2": -0.18, "RPBE-D3": -0.22, "HSE06-D3": -0.3, "ωB97M-V": -0.23}], "agreement": {"margin": 0.05, "all methods": {"on_each_member's_sign": {"agree": 2, "disagree": 0, "too_close_to_tell": 1}, "on_each_pair's_order": {"agree": 2, "disagree": 0, "too_close_to_tell": 1}}, "rev-vdW-DF2 against r²SCAN+rVV10": {"on_each_member's_sign": {"agree": 3, "disagree": 0}, "on_each_pair's_order": {"agree": 2, "disagree": 0, "too_close_to_tell": 1}, "mean_difference": 0.0333, "mean_absolute_difference_as_percent_of_the_mean_size": 19.6, "mean_absolute_difference_in_changes_between_members_as_percent_of_their_mean_size": 33.3}, "RPBE-D3 against r²SCAN+rVV10": {"on_each_member's_sign": {"agree": 2, "disagree": 0, "too_close_to_tell": 1}, "on_each_pair's_order": {"agree": 2, "disagree": 0, "too_close_to_tell": 1}, "mean_difference": 0.02, "mean_absolute_difference_as_percent_of_the_mean_size": 15.7, "mean_absolute_difference_in_changes_between_members_as_percent_of_their_mean_size": 88.9}, "HSE06-D3 against r²SCAN+rVV10": {"on_each_member's_sign": {"agree": 3, "disagree": 0}, "on_each_pair's_order": {"agree": 2, "disagree": 0, "too_close_to_tell": 1}, "mean_difference": -0.0267, "mean_absolute_difference_as_percent_of_the_mean_size": 39.2, "mean_absolute_difference_in_changes_between_members_as_percent_of_their_mean_size": 166.7}, "ωB97M-V against r²SCAN+rVV10": {"on_each_member's_sign": {"agree": 3, "disagree": 0}, "on_each_pair's_order": {"agree": 2, "disagree": 0, "too_close_to_tell": 1}, "mean_difference": -0.00333, "mean_absolute_difference_as_percent_of_the_mean_size": 9.8, "mean_absolute_difference_in_changes_between_members_as_percent_of_their_mean_size": 44.4}}}]}